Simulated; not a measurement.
{"material": "P6₃22 BaAl₂O₄(0001) on Pmc2₁ AlGaN₂(010) [wurtzite (10-10)]", "family": "junctions of semiconductors and insulators", "design": {"substrate": "AlGaN2", "film": "BaAl2O4", "fit": 1}, "method": "One abrupt interface between two stoichiometric slabs in vacuum, at 0 K, with the film strained to the substrate. Indices are on the axes of each space group's standard setting. Each crystal was relaxed beforehand in r²SCAN+rVV10 in VASP. The learned potential PET-MAD ranked its faces and endings, and with D3 chose the arrangement, and but for magnetic metals and some other magnets set the film's thinning and inner displacements and each slab's far face, which DFT holds as they are. r²SCAN+rVV10 in our DFT code (PAW, 480 eV, dipole correction) relaxed up to 6 Å on each side of the interface, and the same atoms of each slab alone, for up to three pairs of endings. The values are those of the pair with the highest work of separation less the cost of its two cuts, which is the potential's less what the bare slabs gain in DFT. Band edges are those of the unstrained bulk crystals in HSE06, plus any spin–orbit shift from r²SCAN in VASP, lined up by the atoms' potentials in each slab's middle, and followed to the interface along any field there.", "check_against_measurements": {"summary": "The valence offsets were compared with published measurements on 103 pairs, whatever face was measured, and the conduction offsets on 40, many of them derived from measured gaps. They were 0.91 and 0.93 eV off (root mean square). Half of the valence offsets were within 0.38 eV, but 19 missed by over 1 eV, and the worst by 3.9 eV. Sorted afterwards, those with a face that is said to be made neutral by a partly filled plane, or with a warning of a field, did no better than predicting no change, and those with a gap of over 6 eV were about 1.2 eV off. The work and the dipole are unchecked. About a fifth of the library was added after this comparison: most of its magnets, ordered alloys and semimetals, every crystal of over 24 atoms, and those with Pr, Nd or a noble gas.", "properties": {"valence offset": {"bar": "missed, with a mean error in a change of 0.92 eV, against a bar of 0.35 and 1.76 for predicting no change", "least_change_taken_as_resolved": "0.95 eV"}, "conduction offset": {"bar": "missed, with a mean error in a change of 0.70 eV, against a bar of 0.35 and 1.42 for predicting no change", "least_change_taken_as_resolved": "0.95 eV"}}}, "warnings": ["Under this face, AlGaN₂'s ordered cell has planes with unlike shares of Ga and Al, where a random alloy's are alike. So its bare levels and the values belong to this ordering and ending, and needn't be the alloy's.", "AlGaN₂ is a small ordered cell, which stands for a crystal whose mixed atoms are usually disordered. Its gap and band edges may differ from a random one's by a few tenths of an eV.", "Nothing tests how far the two crystals would react in time, or whether this interface could be grown. Other faces, endings or oxygen contents can give very different values."], "substrate": {"formula": "AlGaN2", "space_group": "Pmc2_1", "lattice_lengths_A": [3.141, 5.435, 5.088], "face": "(010)", "cells_in_the_ending": 1, "outer_planes_before_relaxing": "GaN, AlN at 0.9 Å, AlN at 2.7 Å", "on_the_relaxed_bare_face": "each element's outermost atom lies at a depth of 0.0 Å for N, 0.2 Å for Ga and 0.8 Å for Al", "hse06_gap_eV": 4.39, "r2scan_rvv10_gap_without_spin_orbit_coupling_eV": 3.55, "spin_orbit_coupling_included": true, "bare_ionisation_energy_eV": 6.84, "bare_electron_affinity_eV": 2.45}, "film": {"formula": "BaAl2O4", "space_group": "P6_322", "lattice_lengths_A": [5.183, 5.183, 8.867], "face": "(0001)", "cells_in_the_ending": 1, "outer_planes_before_relaxing": "Al, O₃ at 0.5 Å, Al at 1.0 Å, BaO at 2.7 Å", "on_the_relaxed_bare_face": "each element's outermost atom lies at a depth of 0.0 Å for Al, 0.1 Å for O and 2.3 Å for Ba", "note": "The lattice lengths are the unstrained crystal's, and the bare levels the strained film's.", "hse06_gap_eV": 5.63, "r2scan_rvv10_gap_without_spin_orbit_coupling_eV": 4.43, "spin_orbit_coupling_included": true, "bare_ionisation_energy_eV": 7.24, "bare_electron_affinity_eV": 1.61}, "fit": "2 cells of BaAl₂O₄(0001) on 3 of AlGaN₂(010), with [11-20] along [001], in 47.9 Å² and 166 atoms; the film is strained by +5.0% and −1.8% in the plane and −0.6% along its normal", "values": {"valence_offset_eV": -1.0, "conduction_offset_eV": 0.25, "work_of_separation_J_per_m2": 2.1, "shortest_distance_across_A": 1.89, "interface_dipole_eV": -0.59, "alignment": "straddling (type I), with the lower conduction edge in AlGaN₂ and the higher valence edge in AlGaN₂"}, "standard_errors": {}, "definitions": {"valence_offset_eV": "The film's valence edge less the substrate's.", "conduction_offset_eV": "The film's conduction edge less the substrate's.", "work_of_separation_J_per_m2": "The energy to part the interface into two relaxed slabs, with the film still strained.", "shortest_distance_across_A": "The shortest distance between an atom of the substrate and one of the film.", "interface_dipole_eV": "How far joining raises the film's levels against the substrate's, from where a common vacuum level puts them."}, "search": ["the learned potential PET-MAD, with D3's dispersion, relaxed 32 placings of 2 pairs of endings, and has a work of separation of 2.11 J/m² for this one", "AlGaN₂ ends, before relaxing and in one cell of its face, in GaN, AlN at 0.9 Å, AlN at 2.7 Å", "BaAl₂O₄ ends, before relaxing and in one cell of its face, in Al, O₃ at 0.5 Å, Al at 1.0 Å, BaO at 2.7 Å", "AlGaN₂'s indices are on its ordered cell's axes, and its (010) is the (10-10) face of its parent wurtzite", "BaAl₂O₄ is chiral, and the search may have laid it in either hand"], "other_endings": ["in the same DFT with BaAl₂O₄ ending in BaO, Al at 1.7 Å, O₃ at 2.2 Å, Al at 2.7 Å, which ranks 0.78 J/m² behind: valence offset −2.15 eV, conduction offset −0.90 eV, dipole −2.74 eV and work of separation 1.31 J/m², with a bare ionisation energy of 6.25 eV for BaAl₂O₄ and O–Ga nearest across (its joined cell's furthest atom, of O, moved 1.09 Å)"], "bonding": "shortest distance across 1.89 Å (Al–N, the film's atom first); contacts within 1.17 times their covalent radii and 0.7 Å of both atoms' shortest: Al–N 2.1 per nm² at 1.89 Å, O–Ga 6.3 per nm² at 1.91–1.96 Å, Al–Ga 2.1 per nm² at 2.56 Å, Al–Al 2.1 per nm² at 2.63 Å", "structure": {"cell_A": [[0.0, 5.088, 0.0], [-9.424, 0.0, 0.0], [0.0, 0.0, 56.0]], "symbols": "Ga N Al N N Al N Ga Ga N Al N N Al N Ga Ga N Al N N Al N Ga Ga N Al N N Al N Ga Ga N Al N N Al N Ga Ga N Al N N Al N Ga Ga N Al N N Al N Ga Ga N Al N N Al N Ga Ga N Al N N Al N Ga Ga N Al N N Al N Ga Ga N Al N N Al N Ga Ga N Al N N Al N Ga Ba O Al O O O Al Ba O Al O O O Al Ba O Al O O O Al Ba O Al O O O Al Ba O Al O O O Al Ba O Al O O O Al Ba O Al O O O Al Ba O Al O O O Al Ba O Al O O O Al Ba O Al O O O Al", "substrate_atoms": 96, "positions_from_the_learned_potential_A": [[-6.28, 0.17, 7.29], [-6.28, 1.96, 7.08], [-4.71, 2.53, 7.84], [-4.71, 4.42, 7.95], [-4.71, 1.89, 9.68], [-4.71, 0.01, 9.77], [-6.28, 4.5, 10.59], [-6.28, 2.53, 10.61], [-6.28, 0.0, 12.45], [-6.28, 1.96, 12.48], [-4.71, 2.54, 13.35], [-4.71, 4.43, 13.39], [-4.71, 1.89, 15.12], [-4.71, 0.0, 15.15], [-6.28, 4.51, 16.02], [-6.28, 2.55, 16.05], [-6.28, 0.0, 17.88], [-6.28, 1.96, 17.91], [-4.71, 2.54, 18.79], [-4.71, 4.43, 18.82], [-4.71, 1.89, 20.55], [-4.71, 0.0, 20.59], [-6.28, 4.51, 21.46], [-6.28, 2.55, 21.49], [-6.26, 5.09, 23.3], [-6.28, 1.96, 23.34], [-4.72, 2.56, 24.2], [-4.71, 4.45, 24.27], [-4.76, 1.9, 25.97], [-4.76, 0.01, 26.08], [-6.37, 4.6, 26.88], [-6.27, 2.72, 26.9], [-3.14, 0.17, 7.29], [-3.14, 1.96, 7.08], [-1.57, 2.53, 7.84], [-1.57, 4.42, 7.95], [-1.57, 1.89, 9.68], [-1.57, 0.01, 9.77], [-3.14, 4.5, 10.59], [-3.14, 2.53, 10.61], [-3.14, 0.0, 12.45], [-3.14, 1.96, 12.48], [-1.57, 2.54, 13.35], [-1.57, 4.43, 13.39], [-1.57, 1.89, 15.12], [-1.57, 0.0, 15.15], [-3.14, 4.51, 16.02], [-3.14, 2.55, 16.05], [-3.14, 0.0, 17.88], [-3.14, 1.96, 17.91], [-1.57, 2.54, 18.79], [-1.57, 4.43, 18.82], [-1.57, 1.89, 20.55], [-1.57, 0.0, 20.59], [-3.14, 4.51, 21.46], [-3.14, 2.55, 21.49], [-3.14, 5.09, 23.34], [-3.14, 1.97, 23.35], [-1.57, 2.56, 24.21], [-1.57, 4.46, 24.29], [-1.55, 1.92, 26.0], [-1.53, 0.02, 26.1], [-3.14, 4.47, 26.91], [-3.17, 2.51, 26.75], [-0.0, 0.17, 7.29], [-9.42, 1.96, 7.08], [-7.85, 2.53, 7.84], [-7.85, 4.42, 7.95], [-7.85, 1.89, 9.68], [-7.85, 0.01, 9.77], [-0.0, 4.5, 10.59], [-0.0, 2.53, 10.61], [0.0, 0.0, 12.45], [0.0, 1.96, 12.48], [-7.85, 2.54, 13.35], [-7.85, 4.43, 13.39], [-7.85, 1.89, 15.12], [-7.85, 0.0, 15.15], [0.0, 4.51, 16.02], [0.0, 2.55, 16.05], [0.0, 0.0, 17.88], [0.0, 1.96, 17.91], [-7.85, 2.54, 18.79], [-7.85, 4.43, 18.82], [-7.85, 1.89, 20.55], [-7.85, 0.0, 20.59], [0.0, 4.51, 21.46], [0.0, 2.55, 21.49], [-0.02, 0.0, 23.3], [-0.0, 1.96, 23.35], [-7.84, 2.54, 24.2], [-7.86, 4.42, 24.16], [-7.83, 1.91, 26.02], [-7.85, 5.08, 25.88], [-9.34, 4.63, 26.9], [-9.41, 2.72, 26.82], [-1.37, 1.31, 48.68], [-0.25, 3.96, 48.92], [-9.33, 3.87, 47.23], [-7.83, 4.72, 46.77], [-9.11, 2.18, 46.76], [-6.1, 1.99, 46.46], [-7.71, 1.29, 46.19], [-1.41, 1.3, 44.44], [-7.84, 1.24, 44.45], [-7.81, 1.29, 42.72], [-6.26, 0.59, 42.25], [-9.27, 0.43, 42.26], [-7.95, 2.97, 42.24], [-9.42, 3.84, 41.78], [-1.59, 1.28, 40.05], [-0.04, 3.83, 40.05], [-9.41, 3.82, 38.31], [-7.96, 4.68, 37.85], [-9.28, 2.14, 37.84], [-6.26, 1.97, 37.84], [-7.82, 1.28, 37.38], [-1.5, 1.28, 35.64], [-7.77, 1.29, 35.64], [-7.81, 1.29, 33.91], [-6.26, 0.59, 33.44], [-9.27, 0.43, 33.45], [-7.95, 2.97, 33.43], [-9.41, 3.79, 32.95], [-1.63, 1.27, 31.27], [-9.36, 3.27, 31.28], [-9.39, 3.71, 29.58], [-8.06, 4.84, 29.63], [-9.1, 2.18, 28.62], [-6.33, 1.85, 28.64], [-7.83, 0.83, 28.34], [-6.09, 3.86, 48.68], [-4.97, 1.41, 48.92], [-4.62, 1.33, 47.23], [-3.12, 2.17, 46.77], [-4.4, 4.72, 46.76], [-1.39, 4.53, 46.46], [-2.99, 3.83, 46.19], [-6.13, 3.84, 44.44], [-3.12, 3.79, 44.45], [-3.1, 3.84, 42.72], [-1.55, 3.14, 42.25], [-4.56, 2.97, 42.26], [-3.24, 0.43, 42.24], [-4.7, 1.29, 41.78], [-6.3, 3.83, 40.05], [-4.75, 1.29, 40.05], [-4.7, 1.28, 38.31], [-3.24, 2.14, 37.85], [-4.56, 4.68, 37.84], [-1.55, 4.52, 37.84], [-3.1, 3.82, 37.38], [-6.21, 3.83, 35.64], [-3.06, 3.83, 35.64], [-3.1, 3.84, 33.91], [-1.55, 3.14, 33.44], [-4.56, 2.97, 33.45], [-3.24, 0.43, 33.43], [-4.72, 1.33, 32.92], [-6.37, 3.87, 31.33], [-4.85, 1.65, 31.19], [-4.81, 1.37, 29.46], [-3.46, 2.29, 28.68], [-4.5, 4.76, 29.53], [-1.6, 4.33, 29.51], [-3.13, 4.09, 28.75]], "relaxed_positions_A": [[-6.28, 0.17, 7.29], [-6.28, 1.96, 7.08], [-4.71, 2.53, 7.84], [-4.71, 4.42, 7.95], [-4.71, 1.89, 9.68], [-4.71, 0.01, 9.77], [-6.28, 4.5, 10.59], [-6.28, 2.53, 10.61], [-6.28, 0.0, 12.45], [-6.28, 1.96, 12.48], [-4.71, 2.54, 13.35], [-4.71, 4.43, 13.39], [-4.71, 1.89, 15.12], [-4.71, 0.0, 15.15], [-6.28, 4.51, 16.02], [-6.28, 2.55, 16.05], [-6.28, 0.0, 17.88], [-6.28, 1.96, 17.91], [-4.71, 2.54, 18.79], [-4.71, 4.43, 18.82], [-4.71, 1.89, 20.55], [-4.71, 0.0, 20.59], [-6.28, 4.51, 21.46], [-6.28, 2.55, 21.49], [-6.26, 5.09, 23.3], [-6.28, 1.95, 23.34], [-4.72, 2.55, 24.2], [-4.71, 4.44, 24.28], [-4.76, 1.89, 25.97], [-4.76, -0.0, 26.09], [-6.37, 4.59, 26.88], [-6.27, 2.71, 26.91], [-3.14, 0.17, 7.29], [-3.14, 1.96, 7.08], [-1.57, 2.53, 7.84], [-1.57, 4.42, 7.95], [-1.57, 1.89, 9.68], [-1.57, 0.01, 9.77], [-3.14, 4.5, 10.59], [-3.14, 2.53, 10.61], [-3.14, 0.0, 12.45], [-3.14, 1.96, 12.48], [-1.57, 2.54, 13.35], [-1.57, 4.43, 13.39], [-1.57, 1.89, 15.12], [-1.57, 0.0, 15.15], [-3.14, 4.51, 16.02], [-3.14, 2.55, 16.05], [-3.14, 0.0, 17.88], [-3.14, 1.96, 17.91], [-1.57, 2.54, 18.79], [-1.57, 4.43, 18.82], [-1.57, 1.89, 20.55], [-1.57, 0.0, 20.59], [-3.14, 4.51, 21.46], [-3.14, 2.55, 21.49], [-3.14, 5.09, 23.34], [-3.14, 1.96, 23.35], [-1.57, 2.56, 24.21], [-1.57, 4.45, 24.29], [-1.55, 1.91, 26.0], [-1.53, 0.01, 26.11], [-3.14, 4.46, 26.91], [-3.17, 2.51, 26.76], [-0.0, 0.17, 7.29], [-9.42, 1.96, 7.08], [-7.85, 2.53, 7.84], [-7.85, 4.42, 7.95], [-7.85, 1.89, 9.68], [-7.85, 0.01, 9.77], [-0.0, 4.5, 10.59], [-0.0, 2.53, 10.61], [0.0, 0.0, 12.45], [0.0, 1.96, 12.48], [-7.85, 2.54, 13.35], [-7.85, 4.43, 13.39], [-7.85, 1.89, 15.12], [-7.85, 0.0, 15.15], [0.0, 4.51, 16.02], [0.0, 2.55, 16.05], [0.0, 0.0, 17.88], [0.0, 1.96, 17.91], [-7.85, 2.54, 18.79], [-7.85, 4.43, 18.82], [-7.85, 1.89, 20.55], [-7.85, 0.0, 20.59], [0.0, 4.51, 21.46], [0.0, 2.55, 21.49], [-0.02, 0.0, 23.31], [-0.0, 1.96, 23.35], [-7.85, 2.54, 24.21], [-7.86, 4.42, 24.17], [-7.83, 1.9, 26.02], [-7.85, 5.07, 25.9], [-9.34, 4.62, 26.89], [-9.41, 2.71, 26.83], [-1.38, 1.32, 48.7], [-0.26, 3.97, 48.94], [-9.34, 3.88, 47.24], [-7.84, 4.73, 46.78], [-9.12, 2.18, 46.77], [-6.1, 2.0, 46.47], [-7.71, 1.29, 46.2], [-1.42, 1.31, 44.45], [-7.84, 1.25, 44.47], [-7.82, 1.3, 42.73], [-6.26, 0.6, 42.27], [-9.28, 0.43, 42.27], [-7.96, 2.98, 42.25], [-9.42, 3.84, 41.8], [-1.6, 1.29, 40.06], [-0.04, 3.84, 40.06], [-9.42, 3.83, 38.33], [-7.96, 4.69, 37.87], [-9.28, 2.15, 37.86], [-6.26, 1.98, 37.86], [-7.82, 1.29, 37.39], [-1.51, 1.29, 35.66], [-7.78, 1.3, 35.66], [-7.82, 1.3, 33.92], [-6.26, 0.6, 33.46], [-9.28, 0.43, 33.46], [-7.96, 2.98, 33.44], [-9.42, 3.79, 32.97], [-1.64, 1.29, 31.3], [-9.37, 3.28, 31.29], [-9.39, 3.72, 29.6], [-8.06, 4.84, 29.65], [-9.09, 2.19, 28.63], [-6.33, 1.86, 28.65], [-7.83, 0.85, 28.37], [-6.09, 3.86, 48.7], [-4.97, 1.42, 48.94], [-4.63, 1.34, 47.24], [-3.12, 2.18, 46.78], [-4.41, 4.73, 46.77], [-1.39, 4.54, 46.47], [-3.0, 3.84, 46.2], [-6.13, 3.85, 44.45], [-3.13, 3.8, 44.47], [-3.11, 3.85, 42.73], [-1.55, 3.15, 42.27], [-4.57, 2.98, 42.27], [-3.25, 0.44, 42.25], [-4.71, 1.3, 41.8], [-6.31, 3.84, 40.06], [-4.76, 1.3, 40.06], [-4.71, 1.28, 38.33], [-3.25, 2.15, 37.87], [-4.57, 4.69, 37.86], [-1.55, 4.52, 37.86], [-3.11, 3.83, 37.39], [-6.22, 3.84, 35.66], [-3.07, 3.84, 35.66], [-3.11, 3.85, 33.92], [-1.55, 3.15, 33.46], [-4.57, 2.98, 33.46], [-3.25, 0.44, 33.44], [-4.72, 1.33, 32.94], [-6.37, 3.87, 31.36], [-4.85, 1.66, 31.2], [-4.8, 1.38, 29.48], [-3.45, 2.29, 28.69], [-4.5, 4.77, 29.54], [-1.6, 4.34, 29.51], [-3.13, 4.1, 28.76]], "largest_force_eV_per_A": 0.048}, "run_times": ["structure search with the learned potential PET-MAD and D3 (166 atoms): 358 s on 16 vCPUs (Intel Xeon).", "r²SCAN+rVV10 potentials and edges of a bulk crystal in our DFT code, 2 runs (8 to 14 atoms): 5 to 6 s each on 16 vCPUs (AMD EPYC).", "HSE06 band edges of a bulk crystal in our DFT code, 2 runs (8 to 14 atoms): 7 to 11 s each on 16 vCPUs (AMD EPYC).", "r²SCAN+rVV10 relaxation of a slab in our DFT code, 5 runs (70 to 166 atoms): 64 to 392 s each on 16 vCPUs (Intel Xeon).", "r²SCAN+rVV10 single point of a slab in our DFT code, 5 runs (70 to 166 atoms): 34 to 152 s each on 16 vCPUs (Intel Xeon)."]}